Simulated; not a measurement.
{"material": "P6/mmm Li₃N(11-20) on R-3m Ba₃Nb₂O₈(01-12)", "family": "junctions of semiconductors and insulators", "design": {"substrate": "Ba3Nb2O8", "film": "Li3N", "fit": 1}, "method": "One abrupt interface between two stoichiometric slabs in vacuum, at 0 K, with the film strained to the substrate. Each crystal was relaxed beforehand in r²SCAN+rVV10 in VASP. The learned potential PET-MAD ranked its faces and endings, and with D3 chose the arrangement, and but for a ferromagnet set the film's thinning and inner displacements and each slab's far face, which DFT holds as they are. r²SCAN+rVV10 in our DFT code (PAW, 480 eV, dipole correction) relaxed up to 6 Å on each side of the interface, and the same atoms of each slab alone, for up to three pairs of endings. The values are those of the pair with the highest work of separation less what its two cuts cost in the potential. Band edges are those of the unstrained bulk crystals in HSE06, plus any spin–orbit shift from r²SCAN in VASP, lined up by the atoms' potentials in each slab's middle, and followed to the interface along any field there.", "check_against_measurements": {"summary": "The valence offsets were compared with published measurements on 103 pairs, whatever face was measured, and the conduction offsets on 40, many of them derived from measured gaps. They were 0.91 and 0.93 eV off (root mean square). Half of the valence offsets were within 0.38 eV, but 19 missed by over 1 eV, and the worst by 3.9 eV. Sorted afterwards, those with a face that is said to be made neutral by a partly filled plane, or with a warning of a field, did no better than predicting no change, and those with a gap of over 6 eV were about 1.2 eV off. The work and the dipole are unchecked. About a fifth of the library was added after this comparison: most of its magnets, ordered alloys and semimetals, every crystal of over 24 atoms, and those with Pr, Nd or a noble gas.", "properties": {"valence offset": {"bar": "missed, with a mean error in a change of 0.92 eV, against a bar of 0.35 and 1.76 for predicting no change", "least_change_taken_as_resolved": "0.95 eV"}, "conduction offset": {"bar": "missed, with a mean error in a change of 0.70 eV, against a bar of 0.35 and 1.42 for predicting no change", "least_change_taken_as_resolved": "0.95 eV"}}}, "known_limit": "Our DFT code often warns that a k-mesh, which is shifted off Γ, lacks the crystal's symmetry. For 107 bulk crystals with that warning, the HSE06 gaps were within 0.1 eV of VASP's. Its effect on the slabs is untested.", "warnings": ["Nothing tests whether the two crystals would react, or whether this interface could be grown. Other faces, endings or oxygen contents can give very different values."], "substrate": {"formula": "Ba3Nb2O8", "space_group": "R-3m", "lattice_lengths_A": [6.006, 6.006, 21.349], "face": "(01-12)", "cells_in_the_ending": 1, "outer_planes_before_relaxing": "O, BaO at 0.4 Å, Nb at 1.3 Å, BaO₂ at 2.1 Å", "hse06_gap_eV": 6.19, "spin_orbit_coupling_included": true, "bare_ionisation_energy_eV": 6.84, "bare_electron_affinity_eV": 0.65}, "film": {"formula": "Li3N", "space_group": "P6/mmm", "lattice_lengths_A": [3.611, 3.611, 3.853], "face": "(11-20)", "cells_in_the_ending": 1, "outer_planes_before_relaxing": "Li₃N, Li₃N at 1.8 Å", "hse06_gap_eV": 2.01, "spin_orbit_coupling_included": false, "bare_ionisation_energy_eV": 4.45, "bare_electron_affinity_eV": 2.44}, "fit": "2 cells of Li₃N(11-20) on 1 of Ba₃Nb₂O₈(01-12), with [1-100] along [2-1-10], in 47.5 Å² and 156 atoms; the film is strained by +2.7% and −4.0% in the plane and +0.9% along its normal", "values": {"valence_offset_eV": 3.46, "conduction_offset_eV": -0.73, "work_of_separation_J_per_m2": 1.34, "shortest_distance_across_A": 1.89, "interface_dipole_eV": 1.06, "alignment": "straddling (type I), with the lower conduction edge in Li₃N and the higher valence edge in Li₃N"}, "standard_errors": {}, "definitions": {"valence_offset_eV": "The film's valence edge less the substrate's.", "conduction_offset_eV": "The film's conduction edge less the substrate's.", "work_of_separation_J_per_m2": "The energy to part the interface into two relaxed slabs, with the film still strained.", "shortest_distance_across_A": "The shortest distance between an atom of the substrate and one of the film.", "interface_dipole_eV": "How far joining raises the film's levels against the substrate's, from where a common vacuum level puts them."}, "search": ["the learned potential PET-MAD, with D3's dispersion, relaxed 32 placings, and has a work of separation of 1.47 J/m² for this one", "Ba₃Nb₂O₈ ends, before relaxing and in one cell of its face, in O, BaO at 0.4 Å, Nb at 1.3 Å, BaO₂ at 2.1 Å", "Li₃N ends, before relaxing and in one cell of its face, in Li₃N, Li₃N at 1.8 Å"], "other_endings": [], "bonding": "shortest distance across 1.89 Å (Li–O, the film's atom first); contacts within 1.17 times their covalent radii and 0.7 Å of both atoms' shortest: Li–O 8.4 per nm² at 1.89–1.98 Å, N–Ba 2.1 per nm² at 2.51 Å, Li–Ba 2.1 per nm² at 3.12 Å", "structure": {"cell_A": [[6.006, 0.0, 0.0], [0.0, 7.916, 0.0], [0.0, 0.0, 56.0]], "symbols": "O Ba O Nb O O Ba O O Nb O Ba O O Ba O Nb O O Ba O O Nb O Ba O O Ba O Nb O O Ba O O Nb O Ba O O Ba O Nb O O Ba O O Nb O Ba O Li Li Li N Li Li Li N Li Li Li N Li Li Li N Li Li Li N Li Li Li N Li Li Li N Li Li Li N Li Li Li N Li Li Li N Li Li Li N Li Li Li N Li Li Li N Li Li Li N Li Li Li N Li Li Li N Li Li Li N Li Li Li N Li Li Li N Li Li Li N Li Li Li N Li Li Li N Li Li Li N Li Li Li N Li Li Li N Li Li Li N", "substrate_atoms": 52, "positions_from_the_learned_potential_A": [[5.46, 5.89, 7.01], [3.14, 4.95, 7.58], [5.46, 0.85, 7.98], [5.96, 7.05, 8.34], [1.66, 3.4, 9.17], [4.47, 3.59, 9.31], [3.26, 1.13, 9.45], [4.79, 6.67, 9.75], [1.79, 6.82, 8.81], [0.08, 3.26, 10.16], [5.94, 1.65, 11.06], [3.02, 5.16, 11.2], [0.24, 4.55, 11.47], [2.93, 7.82, 11.81], [6.0, 7.22, 12.17], [3.04, 2.88, 12.37], [3.0, 1.22, 13.13], [4.51, 5.68, 13.84], [1.5, 5.68, 13.84], [0.0, 3.36, 14.02], [1.5, 1.04, 14.19], [4.51, 1.04, 14.19], [3.0, 5.5, 14.9], [3.0, 3.85, 15.71], [6.01, 7.45, 15.88], [3.0, 6.83, 16.19], [0.0, 2.17, 16.51], [3.0, 1.55, 16.83], [6.01, 5.15, 17.0], [0.0, 3.49, 17.81], [1.51, 0.05, 18.52], [4.5, 0.05, 18.52], [3.0, 5.64, 18.69], [4.5, 3.31, 18.86], [1.51, 3.31, 18.86], [0.0, 7.78, 19.58], [0.0, 6.1, 20.32], [3.0, 1.78, 20.55], [5.97, 1.16, 20.92], [3.09, 4.43, 21.21], [6.0, 3.82, 21.39], [2.94, 7.42, 21.69], [3.01, 5.77, 22.49], [4.53, 2.15, 23.49], [1.55, 2.23, 23.27], [0.08, 7.85, 23.41], [1.42, 5.57, 23.39], [4.56, 5.66, 23.49], [2.95, 2.01, 24.45], [2.78, 0.36, 25.28], [5.99, 4.01, 24.84], [2.85, 3.38, 25.69], [5.84, 1.8, 48.99], [4.03, 3.77, 48.94], [1.64, 3.79, 48.95], [5.84, 3.78, 48.73], [2.84, 1.8, 47.19], [0.84, 3.77, 47.07], [4.83, 3.79, 47.06], [2.84, 3.78, 47.22], [5.84, 1.8, 45.29], [3.85, 3.77, 45.3], [1.82, 3.78, 45.3], [5.84, 3.78, 45.27], [2.83, 1.8, 43.5], [0.85, 3.78, 43.5], [4.82, 3.78, 43.5], [2.83, 3.78, 43.5], [5.83, 1.8, 41.68], [3.85, 3.78, 41.68], [1.82, 3.78, 41.68], [5.84, 3.78, 41.68], [2.83, 1.8, 39.86], [0.85, 3.78, 39.86], [4.82, 3.78, 39.86], [2.83, 3.78, 39.86], [5.83, 1.8, 38.04], [3.85, 3.78, 38.04], [1.82, 3.78, 38.04], [5.84, 3.78, 38.04], [2.83, 1.8, 36.22], [0.85, 3.78, 36.22], [4.82, 3.78, 36.22], [2.83, 3.78, 36.22], [5.83, 1.8, 34.4], [3.85, 3.78, 34.4], [1.82, 3.78, 34.4], [5.84, 3.78, 34.4], [2.83, 1.8, 32.57], [0.85, 3.78, 32.57], [4.82, 3.78, 32.57], [2.83, 3.78, 32.57], [5.83, 1.79, 30.78], [3.84, 3.78, 30.8], [1.84, 3.77, 30.8], [5.84, 3.78, 30.83], [2.84, 1.77, 28.96], [0.85, 3.79, 29.06], [4.83, 3.78, 29.06], [2.85, 3.77, 28.99], [5.84, 1.77, 27.31], [3.94, 3.74, 27.19], [1.8, 3.66, 27.24], [5.87, 3.79, 27.37], [5.84, 5.76, 48.99], [4.03, 7.73, 48.94], [1.64, 7.75, 48.95], [5.84, 7.74, 48.73], [2.84, 5.76, 47.19], [0.84, 7.73, 47.07], [4.83, 7.74, 47.06], [2.84, 7.74, 47.22], [5.84, 5.76, 45.29], [3.85, 7.73, 45.3], [1.82, 7.74, 45.3], [5.84, 7.74, 45.27], [2.83, 5.76, 43.5], [0.85, 7.74, 43.5], [4.82, 7.73, 43.5], [2.83, 7.73, 43.5], [5.83, 5.76, 41.68], [3.85, 7.74, 41.68], [1.82, 7.73, 41.68], [5.84, 7.73, 41.68], [2.83, 5.76, 39.86], [0.85, 7.74, 39.86], [4.82, 7.73, 39.86], [2.83, 7.73, 39.86], [5.83, 5.76, 38.04], [3.85, 7.74, 38.04], [1.82, 7.73, 38.04], [5.84, 7.73, 38.04], [2.83, 5.76, 36.22], [0.85, 7.74, 36.22], [4.82, 7.73, 36.22], [2.83, 7.73, 36.22], [5.83, 5.76, 34.4], [3.85, 7.74, 34.4], [1.82, 7.73, 34.4], [5.84, 7.73, 34.4], [2.83, 5.76, 32.57], [0.85, 7.74, 32.57], [4.82, 7.73, 32.57], [2.83, 7.73, 32.57], [5.84, 5.77, 30.78], [3.86, 7.72, 30.73], [1.81, 7.73, 30.74], [5.83, 7.74, 30.77], [2.82, 5.77, 28.92], [0.85, 7.75, 28.89], [4.73, 7.75, 28.82], [2.8, 7.73, 28.93], [5.87, 5.81, 27.4], [4.04, 7.73, 26.64], [1.7, 7.82, 26.84], [5.83, 7.74, 27.17]], "relaxed_positions_A": [[5.46, 5.89, 7.01], [3.14, 4.95, 7.58], [5.46, 0.85, 7.98], [5.96, 7.05, 8.34], [1.66, 3.4, 9.17], [4.47, 3.59, 9.31], [3.26, 1.13, 9.45], [4.79, 6.67, 9.75], [1.79, 6.82, 8.81], [0.08, 3.26, 10.16], [5.94, 1.65, 11.06], [3.02, 5.16, 11.2], [0.24, 4.55, 11.47], [2.93, 7.82, 11.81], [6.0, 7.22, 12.17], [3.04, 2.88, 12.37], [3.0, 1.22, 13.13], [4.51, 5.68, 13.84], [1.5, 5.68, 13.84], [0.0, 3.36, 14.02], [1.5, 1.04, 14.19], [4.51, 1.04, 14.19], [3.0, 5.5, 14.9], [3.0, 3.85, 15.71], [6.01, 7.45, 15.88], [3.0, 6.83, 16.19], [0.0, 2.17, 16.51], [3.0, 1.55, 16.83], [6.01, 5.15, 17.0], [0.0, 3.49, 17.81], [1.51, 0.05, 18.52], [4.5, 0.05, 18.52], [3.0, 5.64, 18.69], [4.5, 3.31, 18.86], [1.51, 3.31, 18.86], [0.0, 7.78, 19.58], [-0.0, 6.07, 20.25], [3.0, 1.78, 20.58], [5.98, 1.15, 20.92], [3.08, 4.4, 21.21], [6.0, 3.83, 21.41], [2.94, 7.36, 21.55], [3.01, 5.77, 22.45], [4.51, 2.18, 23.43], [1.54, 2.24, 23.26], [0.07, 7.86, 23.51], [1.42, 5.58, 23.37], [4.56, 5.68, 23.44], [2.95, 2.03, 24.42], [2.79, 0.37, 25.24], [5.98, 4.02, 24.84], [2.86, 3.39, 25.67], [5.84, 1.81, 48.99], [4.03, 3.79, 48.94], [1.64, 3.8, 48.95], [5.84, 3.79, 48.73], [2.84, 1.81, 47.19], [0.84, 3.78, 47.07], [4.83, 3.8, 47.06], [2.84, 3.79, 47.22], [5.84, 1.81, 45.29], [3.85, 3.79, 45.3], [1.82, 3.79, 45.29], [5.84, 3.79, 45.27], [2.83, 1.81, 43.5], [0.85, 3.79, 43.5], [4.82, 3.79, 43.5], [2.84, 3.79, 43.5], [5.84, 1.81, 41.68], [3.85, 3.79, 41.68], [1.82, 3.79, 41.68], [5.84, 3.79, 41.68], [2.83, 1.81, 39.86], [0.85, 3.79, 39.86], [4.82, 3.79, 39.86], [2.84, 3.79, 39.86], [5.84, 1.81, 38.04], [3.85, 3.79, 38.04], [1.82, 3.79, 38.04], [5.84, 3.79, 38.04], [2.83, 1.81, 36.22], [0.85, 3.79, 36.22], [4.82, 3.79, 36.22], [2.84, 3.79, 36.22], [5.84, 1.81, 34.4], [3.85, 3.79, 34.39], [1.82, 3.79, 34.39], [5.84, 3.79, 34.4], [2.83, 1.81, 32.57], [0.85, 3.79, 32.57], [4.82, 3.79, 32.57], [2.84, 3.79, 32.57], [5.84, 1.81, 30.77], [3.84, 3.8, 30.79], [1.84, 3.79, 30.8], [5.84, 3.8, 30.81], [2.84, 1.8, 28.93], [0.86, 3.82, 29.05], [4.83, 3.81, 29.04], [2.85, 3.79, 28.96], [5.83, 1.81, 27.3], [3.94, 3.77, 27.18], [1.8, 3.68, 27.23], [5.87, 3.82, 27.34], [5.84, 5.77, 48.99], [4.03, 7.74, 48.94], [1.64, 7.76, 48.95], [5.84, 7.75, 48.73], [2.84, 5.77, 47.19], [0.84, 7.74, 47.07], [4.83, 7.76, 47.06], [2.84, 7.75, 47.22], [5.84, 5.77, 45.29], [3.85, 7.75, 45.3], [1.82, 7.75, 45.29], [5.84, 7.75, 45.27], [2.83, 5.77, 43.5], [0.85, 7.75, 43.5], [4.82, 7.75, 43.5], [2.84, 7.75, 43.5], [5.84, 5.77, 41.68], [3.85, 7.75, 41.68], [1.82, 7.75, 41.68], [5.84, 7.75, 41.68], [2.83, 5.77, 39.86], [0.85, 7.75, 39.86], [4.82, 7.75, 39.86], [2.84, 7.75, 39.86], [5.84, 5.77, 38.04], [3.85, 7.75, 38.04], [1.82, 7.75, 38.04], [5.84, 7.75, 38.04], [2.83, 5.77, 36.22], [0.85, 7.75, 36.22], [4.82, 7.75, 36.22], [2.84, 7.75, 36.22], [5.84, 5.77, 34.4], [3.85, 7.75, 34.39], [1.82, 7.75, 34.39], [5.84, 7.75, 34.4], [2.83, 5.77, 32.57], [0.85, 7.75, 32.57], [4.82, 7.75, 32.57], [2.84, 7.75, 32.57], [5.84, 5.78, 30.78], [3.86, 7.74, 30.72], [1.81, 7.74, 30.73], [5.83, 7.75, 30.74], [2.83, 5.79, 28.89], [0.86, 7.77, 28.88], [4.74, 7.77, 28.8], [2.8, 7.75, 28.86], [5.88, 5.84, 27.37], [4.02, 7.76, 26.65], [1.72, 7.85, 26.85], [5.84, 7.78, 27.12]], "largest_force_eV_per_A": 0.046}, "run_times": ["structure search with the learned potential PET-MAD and D3 (156 atoms): 381 s on 16 vCPUs (AMD EPYC).", "r²SCAN+rVV10 potentials and edges of a bulk crystal in our DFT code, 2 runs (4 to 13 atoms): 4 to 6 s each on 16 vCPUs (AMD EPYC).", "HSE06 band edges of a bulk crystal in our DFT code, 2 runs (4 to 13 atoms): 6 to 11 s each on 16 vCPUs (AMD EPYC).", "r²SCAN+rVV10 relaxation of a slab in our DFT code, 3 runs (52 to 156 atoms): 55 to 581 s each on 16 vCPUs (Intel Xeon).", "r²SCAN+rVV10 single point of a slab in our DFT code, 3 runs (52 to 156 atoms): 25 to 302 s each on 16 vCPUs (AMD EPYC, Intel Xeon)."]}